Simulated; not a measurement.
{"series": "Wet etching by F⁻, with 4 further water molecules: M(OH)₂ with two M′H₃ groups, one of which leaves", "what_changes": "the elements M and M′", "about": "These values are gathered from the members' own records, and the series may have further members that aren't given here. A pair of members is compared in the methods that have both. The methods disagree on it if two put it in opposite orders, each by more than any stated margin, and it's otherwise too close to tell if one is within that margin. Signs are counted likewise. A percentage is null where the mean size is within the margin. Agreement between methods doesn't show that they're right.", "quantities": [{"quantity": "the free-energy barrier at 25 °C, in kJ/mol, as the largest rise from the separate reactants, their complex or an intermediate", "methods_and_checks": ["Each cluster is a free molecule, whose name gives the bond that breaks after a dash, or as atoms 1 and 2 of its SMILES, and one step's rate isn't a film's etch rate. The functionals' values are def2-TZVPD single points by PySCF 2.15.1, in SMD water unless another continuum is named, on B3LYP-D4's structures, which a learned potential proposed, and with B3LYP-D4's vibrations. Any CCSD(T) is Psi4 1.11's DLPNO, with MP2's correction to the basis limit and ωB97M-V's solvation. The separate reactants are the cluster alone, and the etchant with its waters, each at 1 mol/L but for water, which is pure. Every method's barrier is along the path whose top is the lowest found by ωB97M-V, though it may start from a minimum beside that path, and every method's highest free energy is on that same path, which needn't be the lowest by the other methods. These calculations missed their check against measurements. ωB97M-V's barriers are 13 kJ/mol (17%) off on average for molecules in water, and order 49 of 53 clearly different pairs rightly, but its differences are about as far off as the measured ones are large. Against films' etch rates it's 27 kJ/mol (30%) off for Si, Ge and their compounds, and 44 (54%) too low for metals' oxides. It orders only 24 of 35 clear pairs of films rightly, and wrongly makes nitride faster than silica in dilute HF, and Ge slower than Si in H₂O₂."], "members": [{"member": "Si(SiH₃)(OH)₂–SiH₃", "note": "Associative.", "ωB97M-V": 56.0, "PBE0-D3(BJ)": 60.3, "r²SCAN-D4": 53.7, "LC-ωPBE-D3(BJ)": 77.7, "CCSD(T)": 64.2, "ωB97M-V in C-PCM": 48.5}, {"member": "Si(GeH₃)(OH)₂–GeH₃", "note": "Associative.", "ωB97M-V": 47.3, "PBE0-D3(BJ)": 51.8, "r²SCAN-D4": 41.7, "LC-ωPBE-D3(BJ)": 66.8, "ωB97M-V in C-PCM": 36.2}, {"member": "Ge(SiH₃)(OH)₂–SiH₃", "note": "Associative.", "ωB97M-V": 150.1, "PBE0-D3(BJ)": 143.7, "r²SCAN-D4": 131.1, "LC-ωPBE-D3(BJ)": 163.4, "ωB97M-V in C-PCM": 132.6}, {"member": "Ge(GeH₃)(OH)₂–GeH₃", "note": "Associative.", "ωB97M-V": 127.7, "PBE0-D3(BJ)": 122.8, "r²SCAN-D4": 112.8, "LC-ωPBE-D3(BJ)": 144.1, "ωB97M-V in C-PCM": 107.6}], "agreement": {"margin": 4.0, "all methods": {"on_each_member's_sign": {"agree": 4, "disagree": 0}, "on_each_pair's_order": {"agree": 6, "disagree": 0}}, "PBE0-D3(BJ) against ωB97M-V": {"on_each_member's_sign": {"agree": 4, "disagree": 0}, "on_each_pair's_order": {"agree": 6, "disagree": 0}, "mean_difference": -0.625, "mean_absolute_difference_as_percent_of_the_mean_size": 5.3, "mean_absolute_difference_in_changes_between_members_as_percent_of_their_mean_size": 11.0}, "r²SCAN-D4 against ωB97M-V": {"on_each_member's_sign": {"agree": 4, "disagree": 0}, "on_each_pair's_order": {"agree": 6, "disagree": 0}, "mean_difference": -10.4, "mean_absolute_difference_as_percent_of_the_mean_size": 11.0, "mean_absolute_difference_in_changes_between_members_as_percent_of_their_mean_size": 15.6}, "LC-ωPBE-D3(BJ) against ωB97M-V": {"on_each_member's_sign": {"agree": 4, "disagree": 0}, "on_each_pair's_order": {"agree": 6, "disagree": 0}, "mean_difference": 17.7, "mean_absolute_difference_as_percent_of_the_mean_size": 18.6, "mean_absolute_difference_in_changes_between_members_as_percent_of_their_mean_size": 7.4}, "ωB97M-V in C-PCM against ωB97M-V": {"on_each_member's_sign": {"agree": 4, "disagree": 0}, "on_each_pair's_order": {"agree": 6, "disagree": 0}, "mean_difference": -14.1, "mean_absolute_difference_as_percent_of_the_mean_size": 14.7, "mean_absolute_difference_in_changes_between_members_as_percent_of_their_mean_size": 11.6}}}, {"quantity": "the path's highest free energy above the separate reactants at 25 °C, in kJ/mol", "methods_and_checks": ["Each cluster is a free molecule, whose name gives the bond that breaks after a dash, or as atoms 1 and 2 of its SMILES, and one step's rate isn't a film's etch rate. The functionals' values are def2-TZVPD single points by PySCF 2.15.1, in SMD water unless another continuum is named, on B3LYP-D4's structures, which a learned potential proposed, and with B3LYP-D4's vibrations. Any CCSD(T) is Psi4 1.11's DLPNO, with MP2's correction to the basis limit and ωB97M-V's solvation. The separate reactants are the cluster alone, and the etchant with its waters, each at 1 mol/L but for water, which is pure. Every method's barrier is along the path whose top is the lowest found by ωB97M-V, though it may start from a minimum beside that path, and every method's highest free energy is on that same path, which needn't be the lowest by the other methods. These calculations missed their check against measurements. ωB97M-V's barriers are 13 kJ/mol (17%) off on average for molecules in water, and order 49 of 53 clearly different pairs rightly, but its differences are about as far off as the measured ones are large. Against films' etch rates it's 27 kJ/mol (30%) off for Si, Ge and their compounds, and 44 (54%) too low for metals' oxides. It orders only 24 of 35 clear pairs of films rightly, and wrongly makes nitride faster than silica in dilute HF, and Ge slower than Si in H₂O₂."], "members": [{"member": "Si(SiH₃)(OH)₂–SiH₃", "ωB97M-V": 56.0, "PBE0-D3(BJ)": 60.3, "r²SCAN-D4": 53.7, "LC-ωPBE-D3(BJ)": 77.7, "CCSD(T)": 64.2, "ωB97M-V in C-PCM": 48.5}, {"member": "Si(GeH₃)(OH)₂–GeH₃", "ωB97M-V": 47.3, "PBE0-D3(BJ)": 51.8, "r²SCAN-D4": 41.7, "LC-ωPBE-D3(BJ)": 66.8, "ωB97M-V in C-PCM": 36.2}, {"member": "Ge(SiH₃)(OH)₂–SiH₃", "ωB97M-V": 150.1, "PBE0-D3(BJ)": 143.7, "r²SCAN-D4": 131.1, "LC-ωPBE-D3(BJ)": 163.4, "ωB97M-V in C-PCM": 132.6}, {"member": "Ge(GeH₃)(OH)₂–GeH₃", "ωB97M-V": 127.7, "PBE0-D3(BJ)": 122.8, "r²SCAN-D4": 112.8, "LC-ωPBE-D3(BJ)": 144.1, "ωB97M-V in C-PCM": 107.6}], "agreement": {"margin": 4.0, "all methods": {"on_each_member's_sign": {"agree": 4, "disagree": 0}, "on_each_pair's_order": {"agree": 6, "disagree": 0}}, "PBE0-D3(BJ) against ωB97M-V": {"on_each_member's_sign": {"agree": 4, "disagree": 0}, "on_each_pair's_order": {"agree": 6, "disagree": 0}, "mean_difference": -0.625, "mean_absolute_difference_as_percent_of_the_mean_size": 5.3, "mean_absolute_difference_in_changes_between_members_as_percent_of_their_mean_size": 11.0}, "r²SCAN-D4 against ωB97M-V": {"on_each_member's_sign": {"agree": 4, "disagree": 0}, "on_each_pair's_order": {"agree": 6, "disagree": 0}, "mean_difference": -10.4, "mean_absolute_difference_as_percent_of_the_mean_size": 11.0, "mean_absolute_difference_in_changes_between_members_as_percent_of_their_mean_size": 15.6}, "LC-ωPBE-D3(BJ) against ωB97M-V": {"on_each_member's_sign": {"agree": 4, "disagree": 0}, "on_each_pair's_order": {"agree": 6, "disagree": 0}, "mean_difference": 17.7, "mean_absolute_difference_as_percent_of_the_mean_size": 18.6, "mean_absolute_difference_in_changes_between_members_as_percent_of_their_mean_size": 7.4}, "ωB97M-V in C-PCM against ωB97M-V": {"on_each_member's_sign": {"agree": 4, "disagree": 0}, "on_each_pair's_order": {"agree": 6, "disagree": 0}, "mean_difference": -14.1, "mean_absolute_difference_as_percent_of_the_mean_size": 14.7, "mean_absolute_difference_in_changes_between_members_as_percent_of_their_mean_size": 11.6}}}]}